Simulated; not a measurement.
{"series": "Local modes of In_Sn–N_O in litharge-type SnO, by charge", "what_changes": "the charge", "about": "These values are gathered from the members' own records, and the series may have further members that aren't given here. A pair of members is compared in the methods that have both. The methods disagree on it if two put it in opposite orders, each by more than any stated margin, and it's otherwise too close to tell if one is within that margin. Signs are counted likewise. A percentage is null where the mean size is within the margin. Agreement between methods doesn't show that they're right.", "quantities": [{"quantity": "the harmonic wavenumber of the highest local vibrational mode of the defect's light atoms and their neighbours, in cm⁻¹", "methods_and_checks": ["Plane-wave PAW DFT in VASP, by finite displacements, in cells of 64 to 224 sites. Each method relaxes the defect itself, on one fixed lattice. A mode counts as local only outside the host's phonon bands, so a defect with none may still vibrate faster than one whose mode lies in a gap between them. Another method's value is for the mode that is highest in r²SCAN, though it may not be that method's own highest. It's r²SCAN's value times their ratio, which may be from a smaller cell or fewer k-points. A small v is a vacancy. For modes of heavier atoms, r²SCAN passed a check against 45 measured lines in semiconductors, with none in an oxide. It found no mode for one. Its harmonic values of the rest were 2.0% off on average and 9% at worst, and its changes between defects in one host were 8% off, with the right sign in 269 of the 270 that were over 3%. HSE06 was about 2% off, and PBEsol and RPBE 3 to 4% too low."], "members": [{"member": "-1", "note": "In r²SCAN it lies 9% above the host's phonon bands. The light atom with the largest share is N (77%), which is nearest to Sn at 2.15 Å and Sn at 2.15 Å.", "r²SCAN": 580.0, "HSE06": 580.0, "PBEsol": 560.0, "RPBE": 568.0}, {"member": "0", "note": "In r²SCAN it lies 9% above the host's phonon bands. The light atom with the largest share is N (76%), which is nearest to Sn at 2.15 Å and Sn at 2.16 Å.", "r²SCAN": 581.0, "HSE06": 577.0, "PBEsol": 558.0, "RPBE": 566.0}], "agreement": {"margin": 10.0, "all methods": {"on_each_member's_sign": {"agree": 2, "disagree": 0}, "on_each_pair's_order": {"agree": 0, "disagree": 0, "too_close_to_tell": 1}}, "HSE06 against r²SCAN": {"on_each_member's_sign": {"agree": 2, "disagree": 0}, "on_each_pair's_order": {"agree": 0, "disagree": 0, "too_close_to_tell": 1}, "mean_difference": -2.0, "mean_absolute_difference_as_percent_of_the_mean_size": 0.3, "mean_absolute_difference_in_changes_between_members_as_percent_of_their_mean_size": null}, "PBEsol against r²SCAN": {"on_each_member's_sign": {"agree": 2, "disagree": 0}, "on_each_pair's_order": {"agree": 0, "disagree": 0, "too_close_to_tell": 1}, "mean_difference": -21.5, "mean_absolute_difference_as_percent_of_the_mean_size": 3.7, "mean_absolute_difference_in_changes_between_members_as_percent_of_their_mean_size": null}, "RPBE against r²SCAN": {"on_each_member's_sign": {"agree": 2, "disagree": 0}, "on_each_pair's_order": {"agree": 0, "disagree": 0, "too_close_to_tell": 1}, "mean_difference": -13.5, "mean_absolute_difference_as_percent_of_the_mean_size": 2.3, "mean_absolute_difference_in_changes_between_members_as_percent_of_their_mean_size": null}}}]}